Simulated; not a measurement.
{"series": "Ordered monolayers: R–SH → RS* + ½ H₂; bare W(110); 2.83 molecules per nm²", "what_changes": "the tail", "about": "These values are gathered from the members' own records, and the series may have further members that aren't given here. A pair of members is compared in the methods that have both. The methods disagree on it if two put it in opposite orders, each by more than any stated margin, and it's otherwise too close to tell if one is within that margin. Signs are counted likewise. A percentage is null where the mean size is within the margin. Agreement between methods doesn't show that they're right.", "quantities": [{"quantity": "the energy of the equation, per molecule, in eV", "methods_and_checks": ["Plane-wave PAW DFT in VASP 6.6.1, at 0 K with no vibrations. rev-vdW-DF2 relaxed the structures, and r²SCAN+rVV10, optB88-vdW and BEEF-vdW are single points on those. These calculations missed our marks against measured monolayers, as their changes of work function are off by 69 to 87%, mostly too negative, and their energies are unchecked. A second, harder search of 55 random layers found a packing over 0.1 eV lower for 3 of them, by up to 0.3 eV (16%). It moved their changes of work function, which depend strongly on the packing, by about 0.14 eV (12%) on average, and by up to 1.6 eV."], "members": [{"member": "R = 1H,1H,2H,2H-perfluorohexyl", "rev-vdW-DF2": -2.83, "r²SCAN+rVV10": -3.08, "optB88-vdW": -2.97, "BEEF-vdW": -2.59}, {"member": "R = pentafluorophenyl", "note": "A ring has leant over, and binds the metal through its own carbons, so its values are unlike an upright layer's, which in BEEF-vdW is often the lower. Another packing fell 0.98 eV a molecule lower in rev-vdW-DF2, as its C–F bond parted, so this layer may not last.", "rev-vdW-DF2": -3.15, "r²SCAN+rVV10": -3.47, "optB88-vdW": -3.04, "BEEF-vdW": -2.45}, {"member": "R = 1H,1H,2H,2H-perfluorodecyl", "rev-vdW-DF2": -3.07, "r²SCAN+rVV10": -3.37, "optB88-vdW": -3.41, "BEEF-vdW": -2.99}], "agreement": {"margin": 0.1, "all methods": {"on_each_member's_sign": {"agree": 3, "disagree": 0}, "on_each_pair's_order": {"agree": 1, "disagree": 1, "too_close_to_tell": 1}}, "r²SCAN+rVV10 against rev-vdW-DF2": {"on_each_member's_sign": {"agree": 3, "disagree": 0}, "on_each_pair's_order": {"agree": 2, "disagree": 0, "too_close_to_tell": 1}, "mean_difference": -0.29, "mean_absolute_difference_as_percent_of_the_mean_size": 9.6, "mean_absolute_difference_in_changes_between_members_as_percent_of_their_mean_size": 21.9}, "optB88-vdW against rev-vdW-DF2": {"on_each_member's_sign": {"agree": 3, "disagree": 0}, "on_each_pair's_order": {"agree": 1, "disagree": 0, "too_close_to_tell": 2}, "mean_difference": -0.123, "mean_absolute_difference_as_percent_of_the_mean_size": 6.5, "mean_absolute_difference_in_changes_between_members_as_percent_of_their_mean_size": 140.6}, "BEEF-vdW against rev-vdW-DF2": {"on_each_member's_sign": {"agree": 3, "disagree": 0}, "on_each_pair's_order": {"agree": 1, "disagree": 1, "too_close_to_tell": 1}, "mean_difference": 0.34, "mean_absolute_difference_as_percent_of_the_mean_size": 11.3, "mean_absolute_difference_in_changes_between_members_as_percent_of_their_mean_size": 193.8}}}, {"quantity": "the change of work function, in eV", "methods_and_checks": ["Plane-wave PAW DFT in VASP 6.6.1, at 0 K with no vibrations. rev-vdW-DF2 relaxed the structures, and r²SCAN+rVV10, optB88-vdW and BEEF-vdW are single points on those. These calculations missed our marks against measured monolayers, as their changes of work function are off by 69 to 87%, mostly too negative, and their energies are unchecked. A second, harder search of 55 random layers found a packing over 0.1 eV lower for 3 of them, by up to 0.3 eV (16%). It moved their changes of work function, which depend strongly on the packing, by about 0.14 eV (12%) on average, and by up to 1.6 eV."], "members": [{"member": "R = 1H,1H,2H,2H-perfluorohexyl", "rev-vdW-DF2": -0.23, "r²SCAN+rVV10": -0.34, "optB88-vdW": -0.19, "BEEF-vdW": -0.13}, {"member": "R = pentafluorophenyl", "note": "A ring has leant over, and binds the metal through its own carbons, so its values are unlike an upright layer's, which in BEEF-vdW is often the lower. Another packing fell 0.98 eV a molecule lower in rev-vdW-DF2, as its C–F bond parted, so this layer may not last.", "rev-vdW-DF2": 0.38, "r²SCAN+rVV10": 0.25, "optB88-vdW": 0.46, "BEEF-vdW": 0.55}, {"member": "R = 1H,1H,2H,2H-perfluorodecyl", "rev-vdW-DF2": -0.12, "r²SCAN+rVV10": -0.23, "optB88-vdW": -0.07, "BEEF-vdW": -0.02}], "agreement": {"margin": 0.3, "all methods": {"on_each_member's_sign": {"agree": 0, "disagree": 0, "too_close_to_tell": 3}, "on_each_pair's_order": {"agree": 2, "disagree": 0, "too_close_to_tell": 1}}, "r²SCAN+rVV10 against rev-vdW-DF2": {"on_each_member's_sign": {"agree": 0, "disagree": 0, "too_close_to_tell": 3}, "on_each_pair's_order": {"agree": 2, "disagree": 0, "too_close_to_tell": 1}, "mean_difference": -0.117, "mean_absolute_difference_as_percent_of_the_mean_size": null, "mean_absolute_difference_in_changes_between_members_as_percent_of_their_mean_size": 3.3}, "optB88-vdW against rev-vdW-DF2": {"on_each_member's_sign": {"agree": 1, "disagree": 0, "too_close_to_tell": 2}, "on_each_pair's_order": {"agree": 2, "disagree": 0, "too_close_to_tell": 1}, "mean_difference": 0.0567, "mean_absolute_difference_as_percent_of_the_mean_size": null, "mean_absolute_difference_in_changes_between_members_as_percent_of_their_mean_size": 6.6}, "BEEF-vdW against rev-vdW-DF2": {"on_each_member's_sign": {"agree": 1, "disagree": 0, "too_close_to_tell": 2}, "on_each_pair's_order": {"agree": 2, "disagree": 0, "too_close_to_tell": 1}, "mean_difference": 0.123, "mean_absolute_difference_as_percent_of_the_mean_size": null, "mean_absolute_difference_in_changes_between_members_as_percent_of_their_mean_size": 11.5}}}]}